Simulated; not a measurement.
{"formula": "Fr2MgF4", "space_group": "I4/mmm", "property": "elastic stiffness", "method": {"name": "r²SCAN, from the stresses under strains of about 1% with the atoms relaxed, at 0 K", "program": "dft", "known_error": "In our tests of r²SCAN on semiconductors and insulators without moments, the bulk modulus was typically 6% from the measured one (167 crystals), and the shear modulus 4%, mostly too high (57)."}, "notes": ["The constants are the independent ones, in Voigt's notation, with x along a and y in the plane of a and b.", "The first three moduli are a polycrystal's, as Hill's means of Reuss's and Voigt's bounds, and they give the sound speeds and the Debye temperature. The hydrostatic bulk modulus is a single crystal's, in the limit of zero pressure. The minimum conductivity is Cahill's estimate of what vibrations alone would carry in the same solid fully disordered, at high temperature, and isn't the crystal's.", "An elastically stable crystal can still have unstable vibrations.", "The values leave out spin–orbit coupling.", "The remaining notes are on the crystal's structure and ground state.", "Rough estimates, from structures that learned potentials relaxed, put some other structures of this formula higher, and DFT didn't calculate them.", "Nearly all the compounds of Fr from which the hull is built are copies of like elements' compounds, so a missing competing phase is likelier than usual.", "The gap of a halide in r²SCAN is typically 25 to 35% too narrow, by our tests.", "With spin–orbit coupling a gap in r²SCAN is usually too narrow, so it needn't be nearer the real one than the gap without."], "values": {"bulk_modulus_GPa": 32.8, "shear_modulus_GPa": 17.8, "young_modulus_GPa": 45.3, "poisson_ratio": 0.27, "elastically_stable": true, "elastic_constants_GPa": {"C11": 66.1, "C12": 32.8, "C13": 18.8, "C33": 39.1, "C44": 12.8, "C66": 37.8}, "density_g_per_cm3": 6.63, "hydrostatic_bulk_modulus_GPa": 31.0, "bulk_modulus_bounds_GPa": [31.0, 34.7], "shear_modulus_bounds_GPa": [16.2, 19.4], "universal_anisotropy_index": 1.1, "bulk_over_shear_modulus": 1.84, "young_moduli_along_x_y_z_GPa": [47.2, 47.2, 32.0], "linear_compressibilities_along_x_y_z_per_TPa": [6.42, 6.42, 19.4], "longitudinal_sound_speed_km_per_s": 2.92, "transverse_sound_speed_km_per_s": 1.64, "mean_sound_speed_km_per_s": 1.82, "debye_temperature_K": 202, "minimum_lattice_thermal_conductivity_W_per_m_K": 0.48}, "structure": {"cell": {"a": 4.232, "c": 15.275}, "sites": [["Fr", "4e", 0, 0, 0.3502], ["Mg", "2a", 0, 0, 0], ["F", "4c", 0, 0.5, 0], ["F", "4e", 0, 0, 0.128]], "relaxed_in": "r²SCAN", "starting_structure": "a guess, made by putting other elements into another crystal's structure, with its cell estimated from like compounds, by learned potentials and a fit to DFT's volumes"}, "ground_state": {"method": "r²SCAN", "program": "dft", "energy_above_hull_meV_per_atom": 4, "magnetic_order": "none"}, "run_times": {"this_property": ["r²SCAN relaxation in a fixed cell for the elastic constants, 5 runs (7 atoms, 147 k-points): from 14 s (1 step) to 55 s (4 steps) on 4 vCPUs (Intel Xeon), summing to 2.9 min."]}}